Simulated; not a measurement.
{"material": "Pm-3m SrTiO₃(110) on I4/mmm CaO₂(001)", "family": "junctions of semiconductors and insulators", "design": {"substrate": "CaO2", "film": "SrTiO3", "fit": 1}, "method": "One abrupt interface between two stoichiometric slabs in vacuum, at 0 K, with the film strained to the substrate. Indices are on the axes of each space group's standard setting. Each crystal was relaxed beforehand in r²SCAN+rVV10 in VASP. The learned potential PET-MAD ranked its faces and endings, and with D3 chose the arrangement, and but for magnetic metals and some other magnets set the film's thinning and inner displacements and each slab's far face, which DFT holds as they are. r²SCAN+rVV10 in our DFT code (PAW, 480 eV, dipole correction) relaxed up to 6 Å on each side of the interface, and the same atoms of each slab alone, for up to three pairs of endings. The values are those of the pair with the highest work of separation less the cost of its two cuts, which is the potential's less what the bare slabs gain in DFT. Band edges are those of the unstrained bulk crystals in HSE06, plus any spin–orbit shift from r²SCAN in VASP, lined up by the atoms' potentials in each slab's middle, and followed to the interface along any field there.", "check_against_measurements": {"summary": "The valence offsets were compared with published measurements on 103 pairs, whatever face was measured, and the conduction offsets on 40, many of them derived from measured gaps. They were 0.91 and 0.93 eV off (root mean square). Half of the valence offsets were within 0.38 eV, but 19 missed by over 1 eV, and the worst by 3.9 eV. Sorted afterwards, those with a face that is said to be made neutral by a partly filled plane, or with a warning of a field, did no better than predicting no change, and those with a gap of over 6 eV were about 1.2 eV off. The work and the dipole are unchecked. About a fifth of the library was added after this comparison: most of its magnets, ordered alloys and semimetals, every crystal of over 24 atoms, and those with Pr, Nd or a noble gas.", "properties": {"valence offset": {"bar": "missed, with a mean error in a change of 0.92 eV, against a bar of 0.35 and 1.76 for predicting no change", "least_change_taken_as_resolved": "0.95 eV"}, "conduction offset": {"bar": "missed, with a mean error in a change of 0.70 eV, against a bar of 0.35 and 1.42 for predicting no change", "least_change_taken_as_resolved": "0.95 eV"}}}, "known_limit": "Our DFT code often warns that a k-mesh, which is shifted off Γ, lacks the crystal's symmetry. For 107 bulk crystals with that warning, the HSE06 gaps were within 0.1 eV of VASP's. Its effect on the slabs is untested.", "warnings": ["Nothing tests how far the two crystals would react in time, or whether this interface could be grown. Other faces, endings or oxygen contents can give very different values."], "caution": "Some of these results are doubtful; see the notes after them.", "substrate": {"formula": "CaO2", "space_group": "I4/mmm", "lattice_lengths_A": [3.273, 3.273, 6.634], "face": "(001)", "cells_in_the_ending": 1, "outer_planes_before_relaxing": "O, Ca at 0.8 Å, O at 1.5 Å", "on_the_relaxed_bare_face": "each element's outermost atom lies at a depth of 0.0 Å for O and 0.8 Å for Ca", "hse06_gap_eV": 5.11, "r2scan_rvv10_gap_without_spin_orbit_coupling_eV": 3.51, "spin_orbit_coupling_included": false, "bare_ionisation_energy_eV": 6.44, "bare_electron_affinity_eV": 1.33}, "film": {"formula": "SrTiO3", "space_group": "Pm-3m", "lattice_lengths_A": [3.902, 3.902, 3.902], "face": "(110)", "cells_in_the_ending": 1, "outer_planes_before_relaxing": "O, SrTiO at 1.4 Å, O₂ at 2.8 Å (the cut goes through a plane of O₂, and leaves it partly filled, with O)", "on_the_relaxed_bare_face": "each element's outermost atom lies at a depth of 0.0 Å for O, 1.0 Å for Sr and 1.0 Å for Ti", "note": "The lattice lengths are the unstrained crystal's, and the bare levels the strained film's.", "hse06_gap_eV": 3.34, "r2scan_rvv10_gap_without_spin_orbit_coupling_eV": 2.27, "spin_orbit_coupling_included": true, "bare_ionisation_energy_eV": 7.18, "bare_electron_affinity_eV": 3.85}, "fit": "3 cells of SrTiO₃(110) on 6 of CaO₂(001), with [1-11] along [100], in 64.3 Å² and 213 atoms; the film is strained by +2.7% and −3.1% in the plane and +0.3% along its normal", "values": {"valence_offset_eV": 0.03, "conduction_offset_eV": -1.74, "work_of_separation_J_per_m2": 1.01, "shortest_distance_across_A": 2.19, "interface_dipole_eV": 0.77, "alignment": "between types I and II, as the two valence edges are nearly level"}, "standard_errors": {}, "definitions": {"valence_offset_eV": "The film's valence edge less the substrate's.", "conduction_offset_eV": "The film's conduction edge less the substrate's.", "work_of_separation_J_per_m2": "The energy to part the interface into two relaxed slabs, with the film still strained.", "shortest_distance_across_A": "The shortest distance between an atom of the substrate and one of the film.", "interface_dipole_eV": "How far joining raises the film's levels against the substrate's, from where a common vacuum level puts them."}, "search": ["the learned potential PET-MAD, with D3's dispersion, relaxed 32 placings, and has a work of separation of 1.05 J/m² for this one", "CaO₂ ends, before relaxing and in one cell of its face, in O, Ca at 0.8 Å, O at 1.5 Å", "SrTiO₃ ends, before relaxing and in one cell of its face, in O, SrTiO at 1.4 Å, O₂ at 2.8 Å (the cut goes through a plane of O₂, and leaves it partly filled, with O)"], "other_endings": [], "bonding": "shortest distance across 2.19 Å (Ti–O, the film's atom first); contacts within 1.17 times their covalent radii and 0.7 Å of both atoms' shortest: Ti–O 3.1 per nm² at 2.19–2.21 Å, O–Ca 7.8 per nm² at 2.27–2.74 Å, Sr–O 4.7 per nm² at 2.73–2.88 Å", "structure": {"cell_A": [[6.546, 0.0, 0.0], [0.0, 9.819, 0.0], [0.0, 0.0, 51.84]], "symbols": "O Ca O O Ca O O Ca O O Ca O O Ca O O Ca O O Ca O O Ca O O Ca O O Ca O O Ca O O Ca O O Ca O O Ca O O Ca O O Ca O O Ca O O Ca O O Ca O O Ca O O Ca O O Ca O O Ca O O Ca O O Ca O O Ca O O Ca O O Ca O O Ca O O Ca O O Ca O O Ca O O Ca O O Ca O O Ca O O Ca O O Sr Ti O O O Sr Ti O O O Sr Ti O O O Sr Ti O O O Sr Ti O O O Sr Ti O O O Sr Ti O O O Sr Ti O O O Sr Ti O O O Sr Ti O O O Sr Ti O O O Sr Ti O O O Sr Ti O O O Sr Ti O O O Sr Ti O O O Sr Ti O O O Sr Ti O O O Sr Ti O O O Sr Ti O O O Sr Ti O O O Sr Ti O O", "substrate_atoms": 108, "positions_from_the_learned_potential_A": [[6.54, 9.81, 6.65], [1.63, 1.63, 7.47], [6.55, 9.81, 8.16], [1.62, 1.64, 10.01], [6.54, 0.0, 10.77], [1.64, 1.64, 11.51], [0.0, 0.0, 13.32], [1.64, 1.64, 14.07], [0.0, 0.0, 14.82], [1.64, 1.64, 16.64], [0.0, 0.0, 17.39], [1.64, 1.64, 18.14], [0.0, 0.0, 19.95], [1.63, 1.64, 20.75], [6.48, 0.06, 21.45], [2.0, 1.93, 23.14], [6.38, 9.6, 24.99], [1.76, 1.54, 24.57], [6.54, 3.26, 6.65], [1.63, 4.9, 7.47], [6.55, 3.27, 8.16], [1.62, 4.91, 10.01], [6.54, 3.27, 10.77], [1.64, 4.91, 11.51], [0.0, 3.27, 13.32], [1.64, 4.91, 14.07], [0.0, 3.27, 14.82], [1.64, 4.91, 16.64], [0.0, 3.27, 17.39], [1.64, 4.91, 18.14], [0.0, 3.27, 19.95], [1.64, 4.92, 20.49], [6.54, 3.33, 21.45], [1.72, 4.79, 24.43], [0.17, 3.04, 23.89], [1.35, 5.26, 25.8], [6.54, 6.54, 6.65], [1.63, 8.18, 7.47], [6.55, 6.54, 8.16], [1.62, 8.19, 10.01], [6.54, 6.55, 10.77], [1.64, 8.18, 11.51], [0.0, 6.55, 13.32], [1.64, 8.18, 14.07], [0.0, 6.55, 14.82], [1.64, 8.18, 16.64], [0.0, 6.55, 17.39], [1.64, 8.18, 18.14], [0.0, 6.55, 19.95], [1.57, 8.18, 20.82], [6.5, 6.56, 21.46], [1.05, 8.46, 23.32], [0.02, 6.47, 24.14], [1.64, 7.99, 24.62], [3.27, 9.81, 6.65], [4.91, 1.63, 7.47], [3.27, 9.81, 8.16], [4.9, 1.64, 10.01], [3.26, 0.0, 10.77], [4.91, 1.64, 11.51], [3.27, 0.0, 13.32], [4.91, 1.64, 14.07], [3.27, 0.0, 14.82], [4.91, 1.64, 16.64], [3.27, 0.0, 17.39], [4.91, 1.64, 18.14], [3.27, 0.0, 19.95], [4.91, 1.65, 20.54], [3.35, 9.75, 21.44], [5.04, 1.36, 23.91], [3.01, 9.68, 23.73], [5.24, 1.85, 25.34], [3.27, 3.26, 6.65], [4.91, 4.9, 7.47], [3.27, 3.27, 8.16], [4.9, 4.91, 10.01], [3.26, 3.27, 10.77], [4.91, 4.91, 11.51], [3.27, 3.27, 13.32], [4.91, 4.91, 14.07], [3.27, 3.27, 14.82], [4.91, 4.91, 16.64], [3.27, 3.27, 17.39], [4.91, 4.91, 18.14], [3.27, 3.27, 19.95], [4.87, 4.93, 20.85], [3.26, 3.28, 21.45], [5.21, 4.68, 23.27], [3.54, 3.17, 24.25], [5.06, 4.88, 24.74], [3.27, 6.54, 6.65], [4.91, 8.18, 7.47], [3.27, 6.54, 8.16], [4.9, 8.19, 10.01], [3.26, 6.55, 10.77], [4.91, 8.18, 11.51], [3.27, 6.55, 13.32], [4.91, 8.18, 14.07], [3.27, 6.55, 14.82], [4.91, 8.18, 16.64], [3.27, 6.55, 17.39], [4.91, 8.18, 18.14], [3.27, 6.55, 19.95], [4.91, 8.17, 20.52], [3.21, 6.57, 21.47], [4.65, 8.12, 24.29], [3.32, 6.4, 25.04], [4.1, 8.7, 25.57], [5.9, 6.95, 45.19], [1.34, 7.9, 44.11], [4.73, 7.72, 44.14], [3.35, 6.37, 44.26], [3.36, 8.87, 42.88], [5.51, 7.18, 42.6], [3.48, 6.21, 41.33], [2.41, 9.46, 41.38], [1.3, 7.91, 41.37], [5.66, 7.08, 39.99], [3.48, 8.71, 39.99], [1.3, 7.89, 38.6], [4.57, 7.89, 38.6], [3.48, 6.26, 38.6], [3.48, 8.71, 37.22], [5.66, 7.08, 37.22], [3.48, 6.26, 35.83], [2.39, 9.53, 35.83], [1.3, 7.89, 35.83], [5.66, 7.08, 34.45], [3.48, 8.71, 34.45], [1.3, 7.89, 33.07], [4.57, 7.89, 33.07], [3.48, 6.26, 33.07], [3.51, 8.68, 31.63], [5.69, 7.07, 31.74], [3.46, 6.23, 30.33], [2.4, 9.49, 30.31], [1.28, 7.94, 30.3], [5.5, 7.2, 29.07], [3.32, 8.91, 28.78], [1.37, 7.86, 27.64], [4.74, 7.85, 27.49], [3.43, 6.42, 27.37], [5.94, 7.1, 26.42], [1.53, 0.41, 45.19], [3.53, 1.35, 44.11], [0.37, 1.17, 44.14], [5.54, 9.65, 44.26], [5.54, 2.32, 42.88], [1.14, 0.63, 42.6], [5.66, 9.48, 41.33], [4.59, 2.92, 41.38], [3.48, 1.37, 41.37], [1.3, 0.53, 39.99], [5.66, 2.17, 39.99], [3.48, 1.35, 38.6], [0.21, 1.35, 38.6], [5.66, 9.53, 38.6], [5.66, 2.17, 37.22], [1.3, 0.53, 37.22], [5.66, 9.53, 35.83], [4.57, 2.98, 35.83], [3.48, 1.35, 35.83], [1.3, 0.53, 34.45], [5.66, 2.17, 34.45], [3.48, 1.35, 33.07], [0.21, 1.35, 33.07], [5.66, 9.53, 33.07], [5.7, 2.15, 31.6], [1.36, 0.49, 31.82], [5.64, 9.47, 30.37], [4.53, 2.95, 30.25], [3.45, 1.4, 30.33], [1.08, 0.72, 29.27], [5.42, 2.36, 28.7], [3.54, 1.3, 27.36], [0.32, 1.25, 27.75], [5.58, 9.64, 27.63], [1.39, 0.36, 26.64], [3.72, 3.68, 45.19], [5.71, 4.62, 44.11], [2.55, 4.44, 44.14], [1.17, 3.1, 44.26], [1.17, 5.6, 42.88], [3.32, 3.91, 42.6], [1.29, 2.93, 41.33], [0.23, 6.19, 41.38], [5.66, 4.64, 41.37], [3.48, 3.8, 39.99], [1.3, 5.44, 39.99], [5.66, 4.62, 38.6], [2.39, 4.62, 38.6], [1.3, 2.98, 38.6], [1.3, 5.44, 37.22], [3.48, 3.8, 37.22], [1.3, 2.98, 35.83], [0.21, 6.26, 35.83], [5.66, 4.62, 35.83], [3.48, 3.8, 34.45], [1.3, 5.44, 34.45], [5.66, 4.62, 33.07], [2.39, 4.62, 33.07], [1.3, 2.98, 33.07], [1.32, 5.42, 31.62], [3.52, 3.8, 31.76], [1.29, 3.0, 30.39], [0.18, 6.21, 30.28], [5.65, 4.66, 30.29], [3.29, 4.0, 29.11], [1.15, 5.62, 28.75], [5.65, 4.65, 27.44], [2.36, 4.46, 27.54], [1.15, 3.03, 27.6], [3.54, 3.7, 26.49]], "relaxed_positions_A": [[6.54, 9.81, 6.65], [1.63, 1.63, 7.47], [6.55, 9.81, 8.16], [1.62, 1.64, 10.01], [6.54, 0.0, 10.77], [1.64, 1.64, 11.51], [0.0, 0.0, 13.32], [1.64, 1.64, 14.07], [0.0, 0.0, 14.82], [1.64, 1.64, 16.64], [0.0, 0.0, 17.39], [1.64, 1.64, 18.14], [0.0, 0.0, 19.95], [1.63, 1.64, 20.8], [6.46, 0.05, 21.45], [1.99, 1.94, 23.13], [6.37, 9.59, 24.99], [1.74, 1.52, 24.55], [6.54, 3.26, 6.65], [1.63, 4.9, 7.47], [6.55, 3.27, 8.16], [1.62, 4.91, 10.01], [6.54, 3.27, 10.77], [1.64, 4.91, 11.51], [0.0, 3.27, 13.32], [1.64, 4.91, 14.07], [0.0, 3.27, 14.82], [1.64, 4.91, 16.64], [0.0, 3.27, 17.39], [1.64, 4.91, 18.14], [0.0, 3.27, 19.95], [1.64, 4.92, 20.5], [6.54, 3.32, 21.45], [1.73, 4.78, 24.41], [0.16, 3.05, 23.91], [1.36, 5.26, 25.78], [6.54, 6.54, 6.65], [1.63, 8.18, 7.47], [6.55, 6.54, 8.16], [1.62, 8.19, 10.01], [6.54, 6.55, 10.77], [1.64, 8.18, 11.51], [0.0, 6.55, 13.32], [1.64, 8.18, 14.07], [0.0, 6.55, 14.82], [1.64, 8.18, 16.64], [0.0, 6.55, 17.39], [1.64, 8.18, 18.14], [0.0, 6.55, 19.95], [1.57, 8.18, 20.86], [6.51, 6.56, 21.46], [1.05, 8.46, 23.3], [0.02, 6.47, 24.17], [1.66, 7.98, 24.58], [3.27, 9.81, 6.65], [4.91, 1.63, 7.47], [3.27, 9.81, 8.16], [4.9, 1.64, 10.01], [3.26, 0.0, 10.77], [4.91, 1.64, 11.51], [3.27, 0.0, 13.32], [4.91, 1.64, 14.07], [3.27, 0.0, 14.82], [4.91, 1.64, 16.64], [3.27, 0.0, 17.39], [4.91, 1.64, 18.14], [3.27, 0.0, 19.95], [4.91, 1.65, 20.56], [3.34, 9.76, 21.44], [5.04, 1.36, 23.89], [3.02, 9.67, 23.73], [5.23, 1.83, 25.31], [3.27, 3.26, 6.65], [4.91, 4.9, 7.47], [3.27, 3.27, 8.16], [4.9, 4.91, 10.01], [3.26, 3.27, 10.77], [4.91, 4.91, 11.51], [3.27, 3.27, 13.32], [4.91, 4.91, 14.07], [3.27, 3.27, 14.82], [4.91, 4.91, 16.64], [3.27, 3.27, 17.39], [4.91, 4.91, 18.14], [3.27, 3.27, 19.95], [4.87, 4.93, 20.9], [3.26, 3.29, 21.45], [5.2, 4.7, 23.26], [3.53, 3.16, 24.28], [5.06, 4.85, 24.73], [3.27, 6.54, 6.65], [4.91, 8.18, 7.47], [3.27, 6.54, 8.16], [4.9, 8.19, 10.01], [3.26, 6.55, 10.77], [4.91, 8.18, 11.51], [3.27, 6.55, 13.32], [4.91, 8.18, 14.07], [3.27, 6.55, 14.82], [4.91, 8.18, 16.64], [3.27, 6.55, 17.39], [4.91, 8.18, 18.14], [3.27, 6.55, 19.95], [4.91, 8.17, 20.53], [3.22, 6.57, 21.46], [4.66, 8.1, 24.27], [3.33, 6.4, 25.05], [4.11, 8.68, 25.54], [5.9, 6.95, 45.19], [1.35, 7.9, 44.11], [4.74, 7.72, 44.14], [3.36, 6.37, 44.26], [3.36, 8.87, 42.88], [5.51, 7.18, 42.6], [3.48, 6.21, 41.33], [2.41, 9.46, 41.38], [1.3, 7.91, 41.37], [5.67, 7.07, 39.99], [3.49, 8.71, 39.99], [1.31, 7.89, 38.6], [4.58, 7.89, 38.6], [3.49, 6.26, 38.6], [3.49, 8.71, 37.22], [5.67, 7.07, 37.22], [3.49, 6.26, 35.83], [2.4, 9.53, 35.83], [1.31, 7.89, 35.83], [5.67, 7.07, 34.45], [3.49, 8.71, 34.45], [1.31, 7.89, 33.07], [4.58, 7.89, 33.07], [3.49, 6.26, 33.07], [3.52, 8.69, 31.62], [5.7, 7.07, 31.73], [3.47, 6.23, 30.33], [2.41, 9.49, 30.31], [1.29, 7.94, 30.29], [5.5, 7.2, 29.06], [3.32, 8.91, 28.77], [1.36, 7.87, 27.64], [4.73, 7.85, 27.49], [3.43, 6.42, 27.37], [5.94, 7.08, 26.41], [1.54, 0.41, 45.19], [3.53, 1.35, 44.11], [0.38, 1.17, 44.14], [5.54, 9.65, 44.26], [5.54, 2.32, 42.88], [1.15, 0.63, 42.6], [5.66, 9.48, 41.33], [4.6, 2.92, 41.38], [3.48, 1.37, 41.37], [1.31, 0.53, 39.99], [5.67, 2.16, 39.99], [3.49, 1.35, 38.6], [0.21, 1.35, 38.6], [5.67, 9.53, 38.6], [5.67, 2.16, 37.22], [1.31, 0.53, 37.22], [5.67, 9.53, 35.83], [4.58, 2.98, 35.83], [3.49, 1.35, 35.83], [1.31, 0.53, 34.45], [5.67, 2.16, 34.45], [3.49, 1.35, 33.07], [0.21, 1.35, 33.07], [5.67, 9.53, 33.07], [5.7, 2.15, 31.59], [1.36, 0.5, 31.8], [5.64, 9.47, 30.37], [4.54, 2.94, 30.25], [3.46, 1.4, 30.32], [1.09, 0.72, 29.24], [5.43, 2.36, 28.7], [3.53, 1.31, 27.38], [0.32, 1.25, 27.73], [5.58, 9.64, 27.61], [1.4, 0.36, 26.63], [3.72, 3.68, 45.19], [5.71, 4.62, 44.11], [2.56, 4.44, 44.14], [1.18, 3.1, 44.26], [1.18, 5.6, 42.88], [3.33, 3.91, 42.6], [1.3, 2.93, 41.33], [0.23, 6.19, 41.38], [5.67, 4.64, 41.37], [3.49, 3.8, 39.99], [1.31, 5.44, 39.99], [5.67, 4.62, 38.6], [2.4, 4.62, 38.6], [1.31, 2.98, 38.6], [1.31, 5.44, 37.22], [3.49, 3.8, 37.22], [1.31, 2.98, 35.83], [0.21, 6.26, 35.83], [5.67, 4.62, 35.83], [3.49, 3.8, 34.45], [1.31, 5.44, 34.45], [5.67, 4.62, 33.07], [2.4, 4.62, 33.07], [1.31, 2.98, 33.07], [1.33, 5.42, 31.62], [3.52, 3.8, 31.75], [1.3, 3.0, 30.39], [0.19, 6.21, 30.28], [5.66, 4.66, 30.28], [3.29, 3.99, 29.1], [1.15, 5.62, 28.74], [5.65, 4.66, 27.46], [2.37, 4.46, 27.55], [1.15, 3.03, 27.6], [3.56, 3.7, 26.49]], "largest_force_eV_per_A": 0.03}, "notes_on_the_results": {"warnings": ["SrTiO₃'s bare levels, and so the dipole, are those of its partly filled plane, and may be far from a real surface's. So may the line-up, where the crystals hardly bond.", "The joined cell has rearranged, moving an atom of O in CaO₂ by 1.2 Å, and another search could end elsewhere."]}, "run_times": ["structure search with the learned potential PET-MAD and D3 (213 atoms): 617 s on 16 vCPUs (AMD EPYC).", "r²SCAN+rVV10 potentials and edges of a bulk crystal in our DFT code, 2 runs (3 to 5 atoms): 4 s each on 16 vCPUs (AMD EPYC).", "HSE06 band edges of a bulk crystal in our DFT code, 2 runs (3 to 5 atoms): 5 to 6 s each on 16 vCPUs (AMD EPYC, Intel Xeon).", "r²SCAN+rVV10 relaxation of a slab in our DFT code, 3 runs (105 to 213 atoms): 107 to 802 s each on 16 vCPUs (AMD EPYC, Intel Xeon).", "r²SCAN+rVV10 single point of a slab in our DFT code, 3 runs (105 to 213 atoms): 54 to 281 s each on 16 vCPUs (Intel Xeon)."]}